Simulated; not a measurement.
{"film": "amorphous InGaZnO₄ of low density (5.24 g/cm³)", "defect": "an oxygen vacancy", "series": "Oxygen vacancies in amorphous InGaZnO₄ of low density (5.24 g/cm³), from site to site", "method": "Plane-wave PAW DFT in our DFT code, at the one k-point (¼, ¼, ¼) and at the film's own fixed lattice. r²SCAN found the structures, with the middle of a smooth cutoff at 330 eV in the searches and then at 540 eV. HSE06, DD-PBE0 and HISS are single points at those structures, at 510 eV. DD-PBE0 has 1/ε∞ = 0.307 of exact exchange, by the film's calculated ε∞, and HISS is a double range-separated hybrid. An even number of electrons was relaxed without spin, and then tested for a lower magnetic state in r²SCAN, but in the hybrids only at saddles with a narrow gap. \"HSE06, relaxed\" is no single point, but has each structure converged again in HSE06. At each charge DFT relaxed starting structures about the site, and for a full shell that stayed there a learned potential proposed more. The lowest form at the site was taken, which needn't be the lowest in the cell. Where hops were searched, it then settled, step by step, into any lower minimum that it reaches with its electrons kept, either over less than 0.2 eV or, if that minimum is no hop away, by a way no higher than its lowest hop. Values are for the settled form unless they say otherwise. A vacancy lies at that O site of the perfect film which is left over when all O are matched to those by the least movement, so it can move while trapped electrons stay on some of the same metals. An ionised one often settles at another site, and its main level then includes that move. Annealing, which wasn't done, would let an ionised one find lower sites and the glass close up further about it, and so raise its levels. A hop moves an O or H by over 1.5 Å to another site, or changes what an H is bonded to. It keeps any trapped electrons at every minimum and saddle on its way, and in r²SCAN has a barrier back of at least 0.15 eV. Its barrier is r²SCAN's highest saddle over the start, with no zero-point energy or correction for images. Where it has several, those within 0.1 eV of that one were tested too, and some lower ones, as where its prefactor is large. Its rate adds the waiting time over any of them that lengthens the wait by a quarter or more in some method. An untested one may still be the slowest. A rate is along that one way, and counts no time in any minimum but the start. A hop's end may fall further. A single hop may be undone, so these aren't the activation energies of diffusion. Climbing-image nudged elastic bands (NEBs) ran towards the likeliest neighbouring minima. A saddle was sought at each hump, and any that converged was relaxed down both sides, until saddles, or NEBs with no hump, joined the two ends, or a few rounds had run. The lowest hops found are given, with each sort of end in turn. Rates are from harmonic transition-state theory with quantum modes and no thermal expansion, times Skodje and Truhlar's tunnelling factor for a parabolic barrier. A prefactor is one saddle's rate divided by exp(−barrier/kT), so it includes the zero-point energy, which the barrier leaves out. Every method's rate has r²SCAN's prefactor, in which any other mode within 15 cm⁻¹ of zero counts as 15. The modes are the whole cell's, at the lower cutoff. Structures and charges are r²SCAN's. In, Ga and Zn count as bonded to O within 2.65, 2.35 and 2.5 Å, and to H within 2.45, 2.2 and 2.25. A bond to O is broken or made if it passes that by 0.15 Å on both sides. Coordinates are in Å from the O, the vacant site, the H or the middle of two H.", "film's_making": "The film is modelled by 8 cubic, periodic and stoichiometric cells of 168 atoms, with no surface and no hydrogen of their own. A learned potential cooled each from a melt, at 10 K/ps from 1,900 to 700 K, in a swollen box that it then released, which left it less dense, with wider voids. r²SCAN relaxed the cells to zero pressure, though a cube keeps a shear stress of about 1 GPa, and aged them: it put a vacancy (neutral, and +2) or a proton at each O, or a hydride beside each metal atom, relaxed, undid that and relaxed again, and kept any form that was over 0.04 eV lower with no O–O or metal–metal bond. A wider search can still find lower ones. A sputtered or ALD film isn't made so, and its structure may differ.", "known_errors": "At 34 sites r²SCAN's search was repeated with twice the effort and another seed. Of their 50 lowest barriers, 37 stayed within 0.05 eV. The rest moved by a median of 24%, and three several-fold, mostly as the defect began in another form. At the full cutoff and with opposite finite differences, 12 hops' r²SCAN prefactors moved by 0.08 of a decade (root mean square; 20%), but the harmonic approximation itself wasn't tested. Converged again in cells eight times as large, in r²SCAN at the lower cutoff, 61 barriers moved by 0.10 eV (root mean square; 12% of their mean), and most where the defect rearranges the film widely. Nine more had saddles whose filled level lay over r²SCAN's conduction edge or within 0.3 eV of it, and at least four of those ionised. Even with their electrons kept at the defect, the nine fell by 25% on average (17% in HSE06 at those structures), and two by over 75%. At the same structures, 31 r²SCAN barriers differed in VASP by 0.05 eV (root mean square; 6%). Against the RPA at the same structures, 36 barriers of defects with H were on average 12% lower in r²SCAN, and 7 to 8% in HSE06 and DD-PBE0, while HISS's scattered by 12%. For 24 of bare vacancies, the root mean square difference was 5% in HSE06 and DD-PBE0, 10% in r²SCAN and 14% in HISS. ", "lab_check": "We found no measured barrier or rate that is known to be this defect's, so these values are unchecked. Models of films' anneals and transistors' drift that were built on like calculations have missed their tests against measurements.", "cell": {"atoms": "In24 Ga24 Zn24 O96", "side_Å": 13.11, "film's_density_g/cm³": 5.24}, "site": "cell 2, site 98 (InGaZn), an O that was chosen at random, apart from its cell's others", "charges": [{"charge": "+2", "start": {"vacant_O_site_in_the_perfect_film": {"its_metals_(and_how_many_O_each_has)": "Ga at 1.81 Å (4 O), Zn at 1.98 Å (4 O), In at 2.13 Å (5 O)", "Bader_charge_e": -1.28, "electron's_potential_energy_over_the_mean_at_O_eV": -0.23}}, "search": "13 relaxations at neighbouring places, 16 NEBs and 20 saddles", "hops": [{"hop": "the vacancy moves", "saddles_on_the_way": 3, "film's_change": {"furthest_move": "O by 3.93 Å", "move_over_0.5_Å": "8 O, 2 Ga, 3 In and 4 Zn", "bonds_broken": "2 In–O, 4 Ga–O and 6 Zn–O", "bonds_made": "4 In–O, 1 Ga–O and 5 Zn–O"}, "saddle": {"its_unstable_mode_moves_most": "O", "moving_O's_metals": "Ga at 1.77 Å (3 O), In at 2.26 Å (6 O), Zn at 2.30 Å (4 O), In at 2.62 Å (5 O)", "atoms_within_3.5_Å_of_the_moving_O_xyz": "O 0.00 0.00 0.00; Ga 0.94 1.43 -0.45; In 0.90 -2.05 -0.30; Zn -0.92 0.27 -2.09; O -0.10 -1.82 1.86; In -0.70 0.05 2.52; O 0.16 1.88 -2.00; O -2.27 -0.92 -1.69; O 2.82 -1.22 -0.04; O 2.30 2.18 0.34; O 0.24 -2.49 -2.39", "imaginary_wavenumber_cm⁻¹": 99}, "end": {"metals_about_the_emptied_site": "In2GaZn"}, "end_over_the_start_eV": {"r²SCAN": -1.18, "HSE06": -1.2, "DD-PBE0": -1.17, "HISS": -1.18, "HSE06, relaxed": -1.19}, "barrier_eV": {"r²SCAN": 0.78, "HSE06": 0.84, "DD-PBE0": 0.91, "HISS": 1.0, "HSE06, relaxed": 0.83}, "barrier's_range_across_methods": {"eV": 0.23, "percent_of_their_mean": 26}, "zero-point_change_eV": -0.08, "other_saddles_that_slow_it": [{"over_r²SCAN's_highest_eV": {"r²SCAN": -0.18, "HSE06": -0.28, "DD-PBE0": -0.39, "HISS": -0.56}, "imaginary_wavenumber_cm⁻¹": 38, "zero-point_change_eV": 0.02, "prefactor_THz": {"100 °C": 10.0, "250 °C": 13.0, "400 °C": 14.0}}, {"over_r²SCAN's_highest_eV": {"r²SCAN": -0.26, "HSE06": -0.39, "DD-PBE0": -0.51, "HISS": -0.69}, "imaginary_wavenumber_cm⁻¹": 47, "zero-point_change_eV": 0.04, "prefactor_THz": {"100 °C": 1.6, "250 °C": 2.1, "400 °C": 2.4}}], "rates": {"100 °C": {"prefactor_THz": 7500.0, "log10_of_the_rate_per_second": {"r²SCAN": 4.7, "HSE06": 4.4, "DD-PBE0": 3.5, "HISS": 2.3, "HSE06, relaxed": 4.6}, "range_in_decades": 2.4}, "250 °C": {"prefactor_THz": 6400.0, "log10_of_the_rate_per_second": {"r²SCAN": 7.0, "HSE06": 7.3, "DD-PBE0": 6.9, "HISS": 6.1, "HSE06, relaxed": 7.4}, "range_in_decades": 1.3}, "400 °C": {"prefactor_THz": 6000.0, "log10_of_the_rate_per_second": {"r²SCAN": 8.3, "HSE06": 8.6, "DD-PBE0": 8.7, "HISS": 8.3, "HSE06, relaxed": 8.7}, "range_in_decades": 0.5}}, "notes": ["Its prefactor is unusually large, as the modes are much softer at the saddle. The harmonic rate may be too high.", "Its rates count the other saddles given too, while the barrier and the prefactor beside them are those of r²SCAN's highest alone. A height over it is from single points at both saddles, as the search left them, with spin tested only at a narrow gap. Relaxed HSE06 takes HSE06's."]}, {"hop": "the vacancy moves", "saddles_on_the_way": 2, "film's_change": {"furthest_move": "O by 4.17 Å", "move_over_0.5_Å": "4 O, 2 Ga, 2 Zn and 1 In", "bonds_broken": "1 In–O, 3 Ga–O and 3 Zn–O", "bonds_made": "2 In–O, 2 Ga–O and 4 Zn–O"}, "saddle": {"its_unstable_mode_moves_most": "O", "moving_O's_metals": "Ga at 1.77 Å (3 O), In at 2.08 Å (4 O), Zn at 2.28 Å (5 O)", "atoms_within_3.5_Å_of_the_moving_O_xyz": "O 0.00 0.00 0.00; Ga -1.16 -0.62 -1.18; In 1.38 -1.56 -0.04; Zn 0.82 0.79 1.98; Ga 1.00 2.30 -0.79; O -0.71 2.32 -1.31; O 2.06 -0.67 1.72; O -0.86 -2.39 -1.33; O 1.91 2.05 0.75; O -2.07 -0.03 -2.55; O -0.56 1.87 2.74; O 3.09 -0.89 -0.97; O 2.10 1.76 -2.17", "imaginary_wavenumber_cm⁻¹": 63}, "end": {"metals_about_the_emptied_site": "InGa2Zn"}, "end_over_the_start_eV": {"r²SCAN": -1.34, "HSE06": -1.24, "DD-PBE0": -1.07, "HISS": -0.87, "HSE06, relaxed": -1.26}, "barrier_eV": {"r²SCAN": 0.8, "HSE06": 0.79, "DD-PBE0": 0.83, "HISS": 0.9, "HSE06, relaxed": 0.79}, "barrier's_range_across_methods": {"eV": 0.12, "percent_of_their_mean": 14}, "zero-point_change_eV": -0.04, "rates": {"100 °C": {"prefactor_THz": 36.0, "log10_of_the_rate_per_second": {"r²SCAN": 2.8, "HSE06": 2.9, "DD-PBE0": 2.4, "HISS": 1.4, "HSE06, relaxed": 2.9}, "range_in_decades": 1.6}, "250 °C": {"prefactor_THz": 33.0, "log10_of_the_rate_per_second": {"r²SCAN": 5.8, "HSE06": 5.9, "DD-PBE0": 5.5, "HISS": 4.8, "HSE06, relaxed": 5.9}, "range_in_decades": 1.1}, "400 °C": {"prefactor_THz": 31.0, "log10_of_the_rate_per_second": {"r²SCAN": 7.5, "HSE06": 7.6, "DD-PBE0": 7.3, "HISS": 6.7, "HSE06, relaxed": 7.6}, "range_in_decades": 0.9}}}, {"hop": "the vacancy moves", "saddles_on_the_way": 4, "at_the_highest": "a rearrangement on the way", "film's_change": {"furthest_move": "O by 3.80 Å", "move_over_0.5_Å": "9 O, 1 Ga, 4 Zn and 2 In", "bonds_broken": "3 In–O, 3 Ga–O and 6 Zn–O", "bonds_made": "3 In–O, 1 Ga–O and 5 Zn–O"}, "saddle": {"its_unstable_mode_moves_most": "Ga", "moving_O's_metals": "Zn at 1.98 Å (4 O), Zn at 2.01 Å (4 O), In at 2.21 Å (5 O)", "atoms_within_3.5_Å_of_the_moving_O_xyz": "O 0.00 0.00 0.00; Zn -1.50 0.15 1.29; Zn 1.27 1.55 -0.12; In -1.38 0.67 -1.60; Ga 1.54 -2.14 -0.41; O 0.48 0.84 -2.60; O -2.49 1.55 0.03; O 2.68 0.62 -1.05; O 1.19 -1.94 -2.13; Ga 1.88 -0.29 -2.48; O -0.73 0.83 2.94; O -2.88 -1.20 1.15; O 1.48 2.44 1.71; O -2.75 -0.89 -1.87", "imaginary_wavenumber_cm⁻¹": 95}, "end": {"metals_about_the_emptied_site": "In2Zn2"}, "end_over_the_start_eV": {"r²SCAN": -1.18, "HSE06": -1.35, "DD-PBE0": -1.39, "HISS": -1.48, "HSE06, relaxed": -1.35}, "barrier_eV": {"r²SCAN": 1.02, "HSE06": 1.06, "DD-PBE0": 1.2, "HISS": 1.45, "HSE06, relaxed": 1.06}, "barrier's_range_across_methods": {"eV": 0.43, "percent_of_their_mean": 37}, "zero-point_change_eV": -0.12, "rates": {"100 °C": {"prefactor_THz": 800.0, "log10_of_the_rate_per_second": {"r²SCAN": 1.2, "HSE06": 0.6, "DD-PBE0": -1.3, "HISS": -4.7, "HSE06, relaxed": 0.5}, "range_in_decades": 5.8}, "250 °C": {"prefactor_THz": 480.0, "log10_of_the_rate_per_second": {"r²SCAN": 4.9, "HSE06": 4.5, "DD-PBE0": 3.1, "HISS": 0.7, "HSE06, relaxed": 4.4}, "range_in_decades": 4.2}, "400 °C": {"prefactor_THz": 390.0, "log10_of_the_rate_per_second": {"r²SCAN": 7.0, "HSE06": 6.7, "DD-PBE0": 5.6, "HISS": 3.7, "HSE06, relaxed": 6.6}, "range_in_decades": 3.2}}}]}, {"charge": "0", "start": {"vacant_O_site_in_the_perfect_film": {"its_metals_(and_how_many_O_each_has)": "Ga at 1.81 Å (4 O), Zn at 1.98 Å (4 O), In at 2.13 Å (5 O)", "Bader_charge_e": -1.28, "electron's_potential_energy_over_the_mean_at_O_eV": -0.23}, "trapped_electrons": {"in_a_bond_whose_level_is_mixed_with_r²SCAN's_highest_valence_state,_or_lies_under_it": "In with 4 O (and gains 0.46 e), Ga with 3 O (and gains 0.73 e)", "closest_of_those_metals": "In–Ga at 2.70 Å, against 3.34 in the perfect film"}}, "search": "14 relaxations at neighbouring places, 20 NEBs and 20 saddles", "ionising": "It can give electrons to the conduction band. In r²SCAN the lowest such way found has its top 1.36 eV over the start. That is only an upper bound, and has no rate, since the band lies well over its true edge at this k-point. That way is lower than any hop that was found at this charge, so in r²SCAN it would probably ionise first.", "hops": [{"hop": "the vacancy moves", "saddles_on_the_way": 1, "film's_change": {"furthest_move": "O by 2.04 Å", "move_over_0.5_Å": "2 O, 1 Zn, 1 Ga and 2 In", "bonds_broken": "4 In–O, 1 Ga–O and 1 Zn–O", "bonds_made": "1 Ga–O and 1 Zn–O"}, "saddle": {"its_unstable_mode_moves_most": "O", "moving_O's_metals": "In at 2.01 Å (4 O), In at 2.43 Å (6 O)", "atoms_within_3.5_Å_of_the_moving_O_xyz": "O 0.00 0.00 0.00; In -0.97 0.55 1.68; In 0.83 -1.75 -1.46; Ga -0.42 2.24 -0.88; In 1.62 -1.30 1.75; O 1.18 0.04 -2.49; O 2.57 -1.07 -0.28; In 2.52 0.87 -1.08; O 0.97 0.51 2.71; O 1.44 2.67 -0.74; Zn -0.60 0.38 -3.16; O -3.11 -1.18 0.22; O -0.64 -3.20 -0.90", "imaginary_wavenumber_cm⁻¹": 194}, "end": {"trapped_electrons": {"of_the_highest_filled_level": "Ga with 3 O has 21% (and gains 0.72 e), Zn with 3 O has 19% (and gains 0.45 e)", "closest_of_those_metals": "Ga–Zn at 2.45 Å, against 3.26 in the perfect film"}, "metals_about_the_emptied_site": "In4"}, "end_over_the_start_eV": {"r²SCAN": 1.27, "HSE06": 1.31, "DD-PBE0": 1.42, "HISS": 1.55, "HSE06, relaxed": 1.33}, "barrier_eV": {"r²SCAN": 1.52, "HSE06": 1.61, "DD-PBE0": 1.73, "HISS": 1.88, "HSE06, relaxed": 1.63}, "barrier's_range_across_methods": {"eV": 0.36, "percent_of_their_mean": 22}, "zero-point_change_eV": -0.08, "rates": {"100 °C": {"prefactor_THz": 240.0, "log10_of_the_rate_per_second": {"r²SCAN": -6.1, "HSE06": -7.4, "DD-PBE0": -9.0, "HISS": -11.1, "HSE06, relaxed": -7.7}, "range_in_decades": 4.9}, "250 °C": {"prefactor_THz": 180.0, "log10_of_the_rate_per_second": {"r²SCAN": -0.4, "HSE06": -1.3, "DD-PBE0": -2.4, "HISS": -3.9, "HSE06, relaxed": -1.5}, "range_in_decades": 3.5}, "400 °C": {"prefactor_THz": 160.0, "log10_of_the_rate_per_second": {"r²SCAN": 2.8, "HSE06": 2.1, "DD-PBE0": 1.2, "HISS": 0.1, "HSE06, relaxed": 2.0}, "range_in_decades": 2.7}}}]}], "note_on_the_runs": "A run of rough relaxations has up to four, with the time of all and the steps of the longest.", "run_times": ["rough r²SCAN relaxations of a search, in our DFT code, 8 runs (167 atoms): 83 to 486 s each on 8 vCPUs (AMD EPYC, Intel Xeon).", "rough r²SCAN bands, with their saddles and descents, in our DFT code, 36 runs (167 atoms): 162 to 2,224 s each on 8 vCPUs (AMD EPYC, Intel Xeon).", "r²SCAN saddle search and single point, in our DFT code, 5 runs (167 atoms): 276 to 523 s each on 8 vCPUs (AMD EPYC).", "single points in HSE06, DD-PBE0, HISS, with the search for lower states, in our DFT code, 7 runs (167 atoms): 38 to 56 s each on one H200.", "HSE06 saddle search and single point, in our DFT code, 4 runs (167 atoms): 27 to 38 s each on one H200.", "r²SCAN relaxation and single point, in our DFT code, 4 runs (167 atoms): 245 to 316 s each on 8 vCPUs (AMD EPYC).", "HSE06 relaxation and single point, in our DFT code, 4 runs (167 atoms): 21 to 24 s each on one H200.", "the whole cell's rough r²SCAN force constants, by finite differences, in our DFT code, 6 runs (167 atoms): 174 to 202 s each on one H200.", "single points in HSE06, DD-PBE0, HISS, with the search for lower states, in our DFT code (167 atoms): 41 s on one H100.", "the whole cell's rough r²SCAN force constants, by finite differences, in our DFT code, 2 runs (167 atoms): 183 to 234 s each on one H100.", "single points in r²SCAN, HSE06, DD-PBE0, HISS, with the search for lower states, in our DFT code, 3 runs (167 atoms): 42 to 73 s each on one H100."]}